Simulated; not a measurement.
{"series": "Light impurities in Ni₃Al, at Ni vacancies", "what_changes": "the guest", "about": "These values are gathered from the members' own records, and the series may have further members that aren't given here. A pair of members is compared in the methods that have both. The methods disagree on it if two put it in opposite orders, each by more than any stated margin, and it's otherwise too close to tell if one is within that margin. Signs are counted likewise. A percentage is null where the mean size is within the margin. Agreement between methods doesn't show that they're right.", "quantities": [{"quantity": "the static solution energy from the guest's element, with the removed atom going to its own pure element, in eV", "methods_and_checks": ["Calculated in VASP, in an ideal crystal, at r²SCAN's structures, which began from learned potentials' searches. The other methods are single points. We found no sound measurement for this sort of guest and host, so these values are unchecked."], "members": [{"member": "H", "note": "The guest's element is taken as H₂ gas. Its own record lists a doubt.", "r²SCAN": 0.94, "r²SCAN+rVV10": 0.98, "PBEsol": 0.82, "RPBE": 1.01}, {"member": "He", "note": "The guest's element is taken as He gas. Its own record lists a doubt.", "r²SCAN": 3.75, "r²SCAN+rVV10": 3.81, "PBEsol": 3.66, "RPBE": 3.51}, {"member": "B", "note": "The guest's element is taken as α-rhombohedral B. Its own record lists a doubt.", "r²SCAN": 0.39, "r²SCAN+rVV10": 0.44, "PBEsol": 0.35, "RPBE": 0.38}, {"member": "C", "note": "The guest's element is taken as diamond, which is not its standard state. Its own record lists a doubt.", "r²SCAN": 1.14, "r²SCAN+rVV10": 1.21, "PBEsol": 1.07, "RPBE": 1.05}, {"member": "N", "note": "The guest's element is taken as N₂ gas. Its own record lists a doubt.", "r²SCAN": 0.98, "r²SCAN+rVV10": 0.93, "PBEsol": 0.71, "RPBE": 1.31}, {"member": "O", "note": "The guest's element is taken as O₂ gas. Its own record lists a doubt.", "r²SCAN": 0.04, "r²SCAN+rVV10": -0.02, "PBEsol": -0.01, "RPBE": 0.38}, {"member": "F", "note": "The guest's element is taken as F₂ gas. Its own record lists a doubt.", "r²SCAN": 0.02, "r²SCAN+rVV10": 0.0, "PBEsol": 0.24, "RPBE": 0.24}, {"member": "P", "note": "The guest's element is taken as P₂ gas, which is not its standard state. Its own record lists a doubt.", "r²SCAN": -2.05, "r²SCAN+rVV10": -2.26, "PBEsol": -2.4, "RPBE": -1.56}, {"member": "S", "note": "The guest's element is taken as S₂ gas, which is not its standard state. Its own record lists a doubt.", "r²SCAN": -0.27, "r²SCAN+rVV10": -0.48, "PBEsol": -0.77, "RPBE": 0.03}, {"member": "Cl", "note": "The guest's element is taken as Cl₂ gas. Its own record lists a doubt.", "r²SCAN": 2.25, "r²SCAN+rVV10": 2.11, "PBEsol": 1.86, "RPBE": 2.35}, {"member": "Ar", "note": "The guest's element is taken as Ar gas. Its own record lists a doubt.", "r²SCAN": 7.74, "r²SCAN+rVV10": 7.63, "PBEsol": 7.15, "RPBE": 7.45}, {"member": "Br", "note": "The guest's element is taken as Br₂ gas, which is not its standard state. Its own record lists a doubt.", "r²SCAN": 2.87, "r²SCAN+rVV10": 2.68, "PBEsol": 2.28, "RPBE": 2.86}, {"member": "I", "note": "The guest's element is taken as I₂ gas, which is not its standard state. In the lowest interstitial at least one of the host's atoms has left its own site, which may take a high barrier. The values assume that such an atom stays near, though it may go off altogether and leave the guest with a vacancy. By the quicker settings, the guest in the undisturbed crystal lies about 1.2 eV higher, and would have a higher solution energy, a stronger binding to vacancies and perhaps a lower barrier, by up to that much. That vacancy isn't a plain one: with the guest a host atom takes another element's site. Its own record lists a doubt.", "r²SCAN": 3.06, "r²SCAN+rVV10": 2.81, "PBEsol": 2.38, "RPBE": 3.07}], "agreement": {"margin": 0.03, "all methods": {"on_each_member's_sign": {"agree": 10, "disagree": 0, "too_close_to_tell": 3}, "on_each_pair's_order": {"agree": 74, "disagree": 3, "too_close_to_tell": 1}}, "r²SCAN+rVV10 against r²SCAN": {"on_each_member's_sign": {"agree": 11, "disagree": 0, "too_close_to_tell": 2}, "on_each_pair's_order": {"agree": 76, "disagree": 1, "too_close_to_tell": 1}, "mean_difference": -0.0785, "mean_absolute_difference_as_percent_of_the_mean_size": 5.7, "mean_absolute_difference_in_changes_between_members_as_percent_of_their_mean_size": 5.1}, "PBEsol against r²SCAN": {"on_each_member's_sign": {"agree": 11, "disagree": 0, "too_close_to_tell": 2}, "on_each_pair's_order": {"agree": 76, "disagree": 1, "too_close_to_tell": 1}, "mean_difference": -0.271, "mean_absolute_difference_as_percent_of_the_mean_size": 15.5, "mean_absolute_difference_in_changes_between_members_as_percent_of_their_mean_size": 12.0}, "RPBE against r²SCAN": {"on_each_member's_sign": {"agree": 11, "disagree": 0, "too_close_to_tell": 2}, "on_each_pair's_order": {"agree": 75, "disagree": 1, "too_close_to_tell": 2}, "mean_difference": 0.0938, "mean_absolute_difference_as_percent_of_the_mean_size": 9.8, "mean_absolute_difference_in_changes_between_members_as_percent_of_their_mean_size": 10.4}}}, {"quantity": "the static binding energy of an interstitial guest to the vacancy, positive where they attract, in eV", "methods_and_checks": ["Calculated in VASP, in an ideal crystal, at r²SCAN's structures, which began from learned potentials' searches. The other methods are single points. We found no sound measurement for this sort of guest and host, so these values are unchecked."], "members": [{"member": "H", "note": "Its own record lists a doubt.", "r²SCAN": 0.28, "r²SCAN+rVV10": 0.29, "PBEsol": 0.24, "RPBE": 0.21}, {"member": "He", "note": "Its own record lists a doubt.", "r²SCAN": 2.27, "r²SCAN+rVV10": 2.3, "PBEsol": 2.17, "RPBE": 2.31}, {"member": "B", "note": "Its own record lists a doubt.", "r²SCAN": 0.44, "r²SCAN+rVV10": 0.5, "PBEsol": 0.4, "RPBE": 0.26}, {"member": "C", "note": "Its own record lists a doubt.", "r²SCAN": 0.17, "r²SCAN+rVV10": 0.2, "PBEsol": 0.1, "RPBE": 0.06}, {"member": "N", "note": "Its own record lists a doubt.", "r²SCAN": 0.44, "r²SCAN+rVV10": 0.46, "PBEsol": 0.39, "RPBE": 0.36}, {"member": "O", "note": "Its own record lists a doubt.", "r²SCAN": 1.24, "r²SCAN+rVV10": 1.3, "PBEsol": 1.35, "RPBE": 1.15}, {"member": "F", "note": "Its own record lists a doubt.", "r²SCAN": 2.43, "r²SCAN+rVV10": 2.5, "PBEsol": 2.55, "RPBE": 2.33}, {"member": "P", "note": "Its own record lists a doubt.", "r²SCAN": 3.21, "r²SCAN+rVV10": 3.38, "PBEsol": 3.11, "RPBE": 2.63}, {"member": "S", "note": "Its own record lists a doubt.", "r²SCAN": 2.62, "r²SCAN+rVV10": 2.78, "PBEsol": 2.52, "RPBE": 2.17}, {"member": "Cl", "note": "Its own record lists a doubt.", "r²SCAN": 3.55, "r²SCAN+rVV10": 3.67, "PBEsol": 3.45, "RPBE": 3.29}, {"member": "Ar", "note": "Its own record lists a doubt.", "r²SCAN": 4.83, "r²SCAN+rVV10": 4.95, "PBEsol": 4.71, "RPBE": 4.63}, {"member": "Br", "note": "Its own record lists a doubt.", "r²SCAN": 4.62, "r²SCAN+rVV10": 4.79, "PBEsol": 4.53, "RPBE": 4.17}, {"member": "I", "note": "In the lowest interstitial at least one of the host's atoms has left its own site, which may take a high barrier. The values assume that such an atom stays near, though it may go off altogether and leave the guest with a vacancy. By the quicker settings, the guest in the undisturbed crystal lies about 1.2 eV higher, and would have a higher solution energy, a stronger binding to vacancies and perhaps a lower barrier, by up to that much. That vacancy isn't a plain one: with the guest a host atom takes another element's site. Its own record lists a doubt.", "r²SCAN": 5.13, "r²SCAN+rVV10": 5.32, "PBEsol": 5.14, "RPBE": 4.5}], "agreement": {"margin": 0.03, "all methods": {"on_each_member's_sign": {"agree": 13, "disagree": 0}, "on_each_pair's_order": {"agree": 73, "disagree": 4, "too_close_to_tell": 1}}, "r²SCAN+rVV10 against r²SCAN": {"on_each_member's_sign": {"agree": 13, "disagree": 0}, "on_each_pair's_order": {"agree": 77, "disagree": 0, "too_close_to_tell": 1}, "mean_difference": 0.0931, "mean_absolute_difference_as_percent_of_the_mean_size": 3.9, "mean_absolute_difference_in_changes_between_members_as_percent_of_their_mean_size": 3.6}, "PBEsol against r²SCAN": {"on_each_member's_sign": {"agree": 13, "disagree": 0}, "on_each_pair's_order": {"agree": 76, "disagree": 0, "too_close_to_tell": 2}, "mean_difference": -0.0438, "mean_absolute_difference_as_percent_of_the_mean_size": 3.4, "mean_absolute_difference_in_changes_between_members_as_percent_of_their_mean_size": 3.9}, "RPBE against r²SCAN": {"on_each_member's_sign": {"agree": 13, "disagree": 0}, "on_each_pair's_order": {"agree": 73, "disagree": 3, "too_close_to_tell": 2}, "mean_difference": -0.243, "mean_absolute_difference_as_percent_of_the_mean_size": 10.4, "mean_absolute_difference_in_changes_between_members_as_percent_of_their_mean_size": 11.5}}}]}